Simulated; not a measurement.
{"material": "Fm-3m VH₂(111) on Pn-3m Cu₂O(111)", "family": "metals on semiconductors and insulators", "design": {"substrate": "Cu2O", "film": "VH2", "fit": 1}, "method": "One abrupt interface between two stoichiometric slabs in vacuum, at 0 K, with the film strained to the substrate. Indices are on the axes of each space group's standard setting. Each crystal was relaxed beforehand in r²SCAN+rVV10 in VASP. The learned potential PET-MAD ranked its faces and endings, and with D3 chose the arrangement, and but for magnetic metals and some other magnets set the film's thinning and inner displacements and each slab's far face, which DFT holds as they are. r²SCAN+rVV10 in our DFT code (PAW, 480 eV, dipole correction) relaxed up to 6 Å on each side of the interface, and the same atoms of each slab alone, for up to three pairs of endings. The values are those of the pair with the highest work of separation less the cost of its two cuts, which is the potential's less what the bare slabs gain in DFT. Band edges are those of the unstrained bulk crystals in HSE06, plus any spin–orbit shift from r²SCAN in VASP, lined up by the atoms' potentials in each slab's middle, and followed to the interface along any field there.", "check_against_measurements": {"summary": "The barriers were compared with published measurements on 249 pairs, whatever face was measured and with a pair's two barriers related by its measured gap, and were 0.45 eV off for electrons and 0.53 for holes (root mean square), with the largest misses on wide gaps. Their differences between two substrates under one metal beat predicting none, though for electrons only narrowly without the gaps of over 5 eV, but those between two metals on one substrate didn't: they were 0.44 eV off against 0.38, though 70% of those measured at 0.2 eV or more had the right sign. The works were compared with those of 62 pairs, mostly from liquid drops on ceramics or glass and then raised by 28% (the median by which the solid metals' calculated surface energies exceed their liquids' measured surface tensions), and were 0.76 J/m² too high on average, most of all on nitrides, SiC and diamond, and their differences were worse than predicting none (1.04 against 0.54 J/m²). The dipole is unchecked. Where two metals' barriers were calculated to differ by 0.65 eV or more, the measured difference was typically a third of that, so a ranking of metals is the calculation's, and may not hold in real contacts. The 25 electron barriers that were calculated at 0.6 eV or less, with 1.5 eV or more for holes, were 0.5 eV too low on average. About a fifth of the library was added after this comparison: most of its magnets, ordered alloys and semimetals, every crystal of over 24 atoms, and those with Pr, Nd or a noble gas. Eleven electron barriers with those metals, seven of them Cr's, were then 0.77 eV off, or 0.43 without Cr on BN, which was 2.2 eV too low. Three more were stopped unfinished.", "properties": {"electron barrier": {"bar": "missed, with an error in a change of substrate of 0.63 eV, against a bar of 0.40 and 1.31 for predicting no change", "least_change_taken_as_resolved": "0.65 eV"}, "hole barrier": {"bar": "missed, with an error in a change of substrate of 0.80 eV, against a bar of 0.40 and 1.71 for predicting no change", "least_change_taken_as_resolved": "0.8 eV"}}, "failed": {"a barrier's change between two metals on one substrate": "an error of 0.44 eV, against a bar of 0.40 and 0.38 for predicting no change", "work of separation": "an error in a change of 1.04 J/m², against a bar of 0.45 and 0.54 for predicting no change"}}, "known_limit": "Against measurements of liquid metals on crystals with a gap, this method's works of separation did worse than predicting no change. They are those of ideal, clean faces, and can be many times the measured ones, above all on diamond, SiC and nitrides.", "warnings": ["VH₂ is taken to have no magnetic order, and so has no spin here, whether or not r²SCAN would give it a moment.", "Nothing tests how far the two crystals would react in time, or whether this interface could be grown. Other faces, endings or oxygen contents can give very different values."], "caution": "Some of these results are doubtful; see the notes after them.", "substrate": {"formula": "Cu2O", "space_group": "Pn-3m", "lattice_lengths_A": [4.24, 4.24, 4.24], "face": "(111)", "cells_in_the_ending": 1, "outer_planes_before_relaxing": "O, Cu₄ at 0.6 Å, O at 1.2 Å, O at 2.4 Å", "on_the_relaxed_bare_face": "each element's outermost atom lies at a depth of 0.0 Å for O and 0.6 Å for Cu", "hse06_gap_eV": 1.95, "r2scan_rvv10_gap_without_spin_orbit_coupling_eV": 0.79, "spin_orbit_coupling_included": true, "bare_ionisation_energy_eV": 5.74, "bare_electron_affinity_eV": 3.78}, "film": {"formula": "VH2", "space_group": "Fm-3m", "lattice_lengths_A": [4.182, 4.182, 4.182], "face": "(111)", "cells_in_the_ending": 1, "outer_planes_before_relaxing": "H, V at 0.6 Å, H at 1.2 Å, H at 2.4 Å", "on_the_relaxed_bare_face": "each element's outermost atom lies at a depth of 0.0 Å for H and 0.8 Å for V", "note": "The lattice lengths are the unstrained crystal's, and the bare levels the strained film's.", "bare_work_function_eV": 4.51}, "fit": "4 cells of VH₂(111) on 1 of Cu₂O(111), with [01-1] along [10-1], in 31.1 Å² and 102 atoms; the film is strained by +1.4% and +1.4% in the plane and −0.8% along its normal", "values": {"electron_barrier_eV": 0.66, "hole_barrier_eV": 1.29, "work_of_separation_J_per_m2": 1.76, "shortest_distance_across_A": 2.02, "interface_dipole_eV": 0.06}, "standard_errors": {}, "definitions": {"electron_barrier_eV": "The substrate's conduction edge less the Fermi level.", "hole_barrier_eV": "The Fermi level less the substrate's valence edge.", "work_of_separation_J_per_m2": "The energy to part the interface into two relaxed slabs, with the film still strained.", "shortest_distance_across_A": "The shortest distance between an atom of the substrate and one of the film.", "interface_dipole_eV": "How far joining raises the film's levels against the substrate's, from where a common vacuum level puts them."}, "search": ["the learned potential PET-MAD, with D3's dispersion, relaxed 32 placings, and has a work of separation of 2.12 J/m² for this one", "Cu₂O ends, before relaxing and in one cell of its face, in O, Cu₄ at 0.6 Å, O at 1.2 Å, O at 2.4 Å", "VH₂ ends, before relaxing and in one cell of its face, in H, V at 0.6 Å, H at 1.2 Å, H at 2.4 Å"], "other_endings": [], "bonding": "shortest distance across 2.02 Å (V–O, the film's atom first); contacts within 1.17 times their covalent radii and 0.7 Å of both atoms' shortest: V–O 3.2 per nm² at 2.02 Å, V–Cu 28.9 per nm² at 2.74–3.03 Å", "structure": {"cell_A": [[5.996, 0.0, 0.0], [-2.998, 5.193, 0.0], [0.0, 0.0, 44.8]], "symbols": "O Cu Cu Cu Cu O O Cu Cu Cu Cu O O Cu Cu Cu Cu O O Cu Cu Cu Cu O O Cu Cu Cu Cu O O Cu Cu Cu Cu O O Cu Cu Cu Cu O O Cu Cu Cu Cu O O Cu Cu Cu Cu O H V H H V H H V H H V H H V H H V H H V H H V H H V H H V H H V H H V H H V H H V H H V H H V H", "substrate_atoms": 54, "positions_from_the_learned_potential_A": [[3.0, 1.24, 7.27], [0.07, 2.38, 8.15], [4.49, 0.47, 7.94], [1.52, 0.44, 7.92], [2.97, 2.92, 7.93], [3.0, 4.71, 8.42], [-0.02, 3.45, 9.71], [3.0, 4.97, 10.26], [1.47, 2.62, 10.38], [-1.5, 2.6, 10.38], [-0.01, 5.18, 10.29], [2.99, 1.71, 10.9], [0.0, 0.0, 12.1], [3.0, 1.73, 12.71], [-1.5, 4.33, 12.71], [1.5, 4.33, 12.71], [-0.0, 1.73, 12.71], [-0.0, 3.46, 13.32], [3.0, 1.73, 14.54], [-0.0, 3.46, 15.16], [4.5, 0.87, 15.16], [1.5, 0.87, 15.16], [3.0, 3.46, 15.16], [0.0, 0.0, 15.77], [0.0, 3.46, 16.99], [0.0, 0.0, 17.6], [1.5, 2.6, 17.6], [-1.5, 2.6, 17.6], [3.0, -0.0, 17.6], [3.0, 1.73, 18.22], [0.0, 0.0, 19.44], [3.0, 1.73, 20.05], [-1.5, 4.33, 20.05], [1.5, 4.33, 20.05], [0.0, 1.73, 20.05], [0.0, 3.46, 20.66], [3.0, 1.73, 21.89], [0.0, 3.46, 22.5], [4.5, 0.87, 22.5], [1.5, 0.87, 22.5], [3.0, 3.46, 22.5], [-0.0, 0.0, 23.03], [-0.01, 3.47, 24.34], [5.99, 0.01, 24.84], [1.51, 2.6, 24.97], [4.46, 2.6, 24.96], [2.99, 0.04, 24.96], [2.99, 1.74, 25.69], [5.97, 0.03, 26.64], [2.96, 1.77, 27.65], [-1.54, 4.37, 27.25], [1.5, 4.35, 27.26], [-0.02, 1.73, 27.27], [-0.03, 3.49, 27.72], [-1.52, 4.37, 37.53], [2.98, 3.5, 36.79], [-1.52, 2.64, 36.28], [2.97, 3.5, 35.05], [4.47, 2.64, 34.46], [-1.53, 4.37, 33.89], [4.47, 2.64, 32.66], [-1.53, 4.37, 32.07], [2.97, 3.5, 31.52], [-1.53, 4.36, 30.28], [2.97, 3.49, 29.72], [4.41, 2.6, 29.13], [2.98, 1.77, 37.53], [1.48, 0.91, 36.79], [2.98, 0.04, 36.28], [1.47, 0.91, 35.05], [2.97, 0.04, 34.46], [2.97, 1.77, 33.89], [2.97, 0.04, 32.66], [2.97, 1.77, 32.08], [1.47, 0.91, 31.52], [2.97, 1.77, 30.33], [1.47, 0.9, 29.72], [2.97, 0.1, 29.12], [1.48, 4.37, 37.53], [-0.02, 3.5, 36.79], [1.48, 2.64, 36.28], [-0.03, 3.5, 35.05], [1.47, 2.64, 34.46], [1.47, 4.37, 33.89], [1.47, 2.64, 32.66], [1.47, 4.37, 32.07], [-0.03, 3.5, 31.54], [1.47, 4.36, 30.27], [-0.03, 3.5, 29.68], [1.52, 2.6, 29.13], [-0.02, 1.77, 37.53], [4.48, 0.91, 36.79], [-0.02, 0.04, 36.28], [4.47, 0.91, 35.05], [5.97, 0.04, 34.46], [-0.03, 1.77, 33.89], [5.97, 0.04, 32.65], [-0.03, 1.78, 32.07], [4.46, 0.91, 31.52], [-0.03, 1.77, 30.28], [4.46, 0.9, 29.72], [5.96, 0.04, 29.1]], "relaxed_positions_A": [[3.0, 1.24, 7.27], [0.07, 2.38, 8.15], [4.49, 0.47, 7.94], [1.52, 0.44, 7.92], [2.97, 2.92, 7.93], [3.0, 4.71, 8.42], [-0.02, 3.45, 9.71], [3.0, 4.97, 10.26], [1.47, 2.62, 10.38], [-1.5, 2.6, 10.38], [-0.01, 5.18, 10.29], [2.99, 1.71, 10.9], [0.0, 0.0, 12.1], [3.0, 1.73, 12.71], [-1.5, 4.33, 12.71], [1.5, 4.33, 12.71], [0.0, 1.73, 12.71], [0.0, 3.46, 13.32], [3.0, 1.73, 14.54], [0.0, 3.46, 15.16], [4.5, 0.87, 15.16], [1.5, 0.87, 15.16], [3.0, 3.46, 15.16], [0.0, 0.0, 15.77], [0.0, 3.46, 16.99], [0.0, 0.0, 17.6], [1.5, 2.6, 17.6], [-1.5, 2.6, 17.6], [3.0, 0.0, 17.6], [3.0, 1.73, 18.22], [0.0, 0.0, 19.44], [3.0, 1.73, 20.05], [-1.5, 4.33, 20.05], [1.5, 4.33, 20.05], [0.0, 1.73, 20.05], [0.0, 3.46, 20.66], [3.0, 1.73, 21.89], [0.0, 3.46, 22.5], [4.5, 0.87, 22.5], [1.5, 0.87, 22.5], [3.0, 3.46, 22.5], [0.0, -0.0, 23.03], [-0.01, 3.47, 24.34], [5.99, 0.01, 24.83], [1.51, 2.6, 24.97], [4.47, 2.6, 24.97], [2.99, 0.03, 24.97], [2.99, 1.74, 25.69], [5.97, 0.03, 26.63], [2.97, 1.76, 27.66], [-1.55, 4.37, 27.27], [1.51, 4.36, 27.27], [-0.02, 1.73, 27.28], [-0.02, 3.49, 27.73], [-1.52, 4.36, 37.57], [2.98, 3.5, 36.82], [-1.52, 2.63, 36.32], [2.97, 3.5, 35.08], [4.47, 2.63, 34.49], [-1.53, 4.36, 33.92], [4.47, 2.63, 32.68], [-1.53, 4.36, 32.1], [2.97, 3.49, 31.54], [-1.53, 4.36, 30.29], [2.97, 3.51, 29.77], [4.42, 2.6, 29.16], [2.98, 1.76, 37.57], [1.48, 0.9, 36.82], [2.98, 0.03, 36.32], [1.47, 0.9, 35.08], [2.97, 0.04, 34.49], [2.97, 1.77, 33.92], [2.97, 0.04, 32.68], [2.97, 1.77, 32.12], [1.47, 0.91, 31.54], [2.97, 1.77, 30.35], [1.46, 0.9, 29.77], [2.97, 0.09, 29.15], [1.48, 4.36, 37.57], [-0.02, 3.5, 36.82], [1.48, 2.63, 36.32], [-0.03, 3.5, 35.08], [1.47, 2.63, 34.49], [1.47, 4.36, 33.92], [1.47, 2.63, 32.68], [1.47, 4.36, 32.1], [-0.03, 3.5, 31.56], [1.47, 4.36, 30.29], [-0.03, 3.5, 29.75], [1.52, 2.6, 29.16], [-0.02, 1.76, 37.57], [4.48, 0.9, 36.82], [-0.02, 0.03, 36.32], [4.47, 0.9, 35.08], [5.97, 0.04, 34.49], [-0.03, 1.77, 33.92], [5.96, 0.04, 32.67], [-0.03, 1.77, 32.1], [4.46, 0.9, 31.54], [-0.03, 1.76, 30.29], [4.48, 0.9, 29.77], [5.97, 0.04, 29.1]], "largest_force_eV_per_A": 0.032}, "notes_on_the_results": {"warnings": ["Alone, the slab of Cu₂O has rearranged, moving an atom of Cu by 1.2 Å. Its bare levels are that slab's, and the work is measured against it."]}, "run_times": ["structure search with the learned potential PET-MAD and D3 (102 atoms): 268 s on 16 vCPUs (AMD EPYC).", "r²SCAN+rVV10 potentials and edges of a bulk crystal in our DFT code (6 atoms): 6 s on 16 vCPUs (AMD EPYC).", "HSE06 band edges of a bulk crystal in our DFT code (6 atoms): 9 s on 16 vCPUs (AMD EPYC).", "r²SCAN+rVV10 relaxation of a slab in our DFT code, 3 runs (48 to 102 atoms): 93 to 431 s each on 16 vCPUs (AMD EPYC, Intel Xeon).", "r²SCAN+rVV10 single point of a slab in our DFT code, 3 runs (48 to 102 atoms): 40 to 403 s each on 16 vCPUs (Intel Xeon)."]}